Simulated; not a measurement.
{"formula": "LaPdAg", "space_group": "Pnma", "property": "Bader charges", "method": {"name": "r²SCAN, with Bader's analysis of the density", "program": "our DFT code", "known_error": "In our tests on over 100 crystals, our DFT code's and VASP's mean charges of an element differed by 0.01 e in the median, and by about 0.3 e at most, in perchlorates, where our DFT code's match a calculation with all the electrons."}, "notes": ["A Bader charge is not an oxidation state: in a salt it's usually smaller, and in an alloy it also counts how the atoms share the space.", "Our own script averages the atoms' charges, and gives any maximum of the density on a bond between two like atoms of a non-metal or metalloid to those atoms.", "Electrons between the atoms, as in an electride, count as an atom's unless the density has a maximum there."], "caution": "The crystal's structure or ground state is in some doubt; see the notes after the results.", "structure": {"cell": {"a": 7.402, "b": 4.199, "c": 8.76}, "sites": [["La", "4c", 0.0585, 0.25, 0.1902], ["Pd", "4c", 0.2343, 0.25, 0.8752], ["Ag", "4c", 0.1229, 0.25, 0.5603]], "relaxed_in": "r²SCAN", "starting_structure": "a guess, made by putting other elements into another crystal's structure, and relaxing or resizing it with learned potentials"}, "values": {"mean_charges_e": {"La": 1.48, "Pd": -1.02, "Ag": -0.46}, "mean_basin_volumes_Å3": {"La": 22.3, "Pd": 23.9, "Ag": 21.9}}, "ground_state": {"method": "r²SCAN", "program": "our DFT code", "energy_above_hull_meV_per_atom": 0, "magnetic_order": "none"}, "notes_on_the_results": {"notes": ["The remaining notes are on the crystal's structure and ground state.", "Learned potentials relaxed some other structures of this formula and put them higher, and DFT didn't calculate them, so one may still be lower."]}, "run_times": {"this_property": ["Our DFT code, r²SCAN single point with Bader charges (12 atoms, 320 k-points): 19 s on 16 vCPUs (AMD EPYC)."]}}